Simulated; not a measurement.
{"formula": "FrOsF6", "space_group": "R-3m", "property": "effective masses", "method": {"name": "r²SCAN without spin–orbit coupling or phonons, as the bare bands' conductivity masses, averaged over each edge's carriers at 300 K", "program": "The DFT code and BoltzTraP2 26.3.1"}, "notes": ["A carrier's mass is the harmonic mean over directions.", "The distance to the next band is the least at one k-point, among the states within 0.1 eV of the edge.", "Spin–orbit coupling on its heavy atoms can change the masses markedly.", "The moments are held in their order, which a real crystal may have lost at 300 K. Another order, even of nearly the same energy, can halve or double a heavy mass.", "Values are capped at 50 mₑ. A heavier mass is only rough, and the interpolation's noise can make it far too light.", "The remaining notes are on the crystal's structure and ground state.", "Nearly all the compounds of Fr from which the hull is built are copies of like elements' compounds, so a missing competing phase is likelier than usual.", "With spin–orbit coupling a gap in r²SCAN is usually too narrow, so it needn't be nearer the real one than the gap without.", "The magnetic orders were compared without spin–orbit coupling, which is strong on Os, and can change which is lowest.", "r²SCAN can choose the wrong magnetic order, or give one to a crystal that really has none."], "caution": "Some of these results are doubtful; see the notes after them.", "structure": {"cell": {"a": 8.15, "c": 8.196}, "sites": [["Fr", "3a", 0, 0, 0], ["Os", "3b", 0, 0, 0.5], ["F", "18h", 0.1083, 0.8917, 0.6355]], "relaxed_in": "r²SCAN", "starting_structure": "a guess, made by putting other elements into another crystal's structure, with its cell estimated from like compounds, by learned potentials and a fit to DFT's volumes"}, "values": {"electron_mass_mₑ": "over 50", "electron_masses_by_direction_mₑ": {"in the ab plane": "over 50", "along c": "over 50"}, "electron_density_of_states_mass_mₑ": "over 50", "distance_to_the_next_conduction_band_of_its_spin_eV": 0.0, "hole_mass_mₑ": "over 50", "hole_masses_by_direction_mₑ": {"in the ab plane": "over 50", "along c": "over 50"}, "hole_density_of_states_mass_mₑ": "over 50", "distance_to_the_next_valence_band_of_its_spin_eV": 0.0}, "ground_state": {"method": "r²SCAN", "program": "dft", "energy_above_hull_meV_per_atom": 0, "magnetic_order": "antiferromagnetic"}, "notes_on_the_results": {"notes": ["Electrons: 770 mₑ in the ab plane and 490 along c, with a harmonic mean of 650. Their density-of-states mass, with all bands and valleys, is 53 mₑ. At the edge's own wavevector, the next band of its spin lies 0.02 eV higher. Among the states within 0.1 eV of the edge, that vertical distance falls to zero.", "Holes: 410 mₑ in the ab plane and 280 along c, with a harmonic mean of 350. Their density-of-states mass, with all bands and valleys, is 57 mₑ. Two bands of one spin meet at the edge, to within 5 meV.", "The gap of these bands, 2.29 eV, is well under HSE06's, 3.83, so their edges may be other states than the real ones, or have other shapes.", "The magnetic cell is twice as large as the crystal's primitive cell. That folds the bands, so the next band can be the same one, brought from another wavevector.", "A check of the slopes at some points suggests that the interpolation makes the holes about 9% too heavy.", "The remaining notes are on the crystal's structure and ground state.", "Without a U, the gap in r²SCAN of a compound with moments on an open d shell can be several times too narrow."], "on_the_method": {"known_error": "We have no test on magnets or on bands as narrow as its electrons' and holes', whose masses depend strongly on the functional, and whose real carriers often hop as small polarons."}}, "run_times": {"this_property": ["r²SCAN single point with band energies, 4 runs (16 atoms, 5×5×5 k-mesh, spin-polarised): from 10 s (bands at 32 k-points) to 1.8 min (bands at 320 k-points) on 16 vCPUs, summing to 3.6 min.", "BoltzTraP2, band interpolation and Boltzmann transport (16 atoms, 12 bands, 26 irreducible k-points): 6 s on 4 vCPUs (Intel Xeon).", "Together these used 59 vCPU-minutes."]}}